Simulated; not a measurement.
{"formula": "PtAu2In6", "space_group": "Immm", "property": "orbital make-up of the electronic states", "method": {"name": "r²SCAN, with Löwdin's projections of the states", "program": "our DFT code", "known_error": "In our tests on 61 crystals, our DFT code and VASP agreed within 0.05 eV on a centre and 1 point on a share nine times in ten, but another choice of orbitals often changes a share by 10 to 60% of itself, and typically moves a centre by 0.1 eV, or by 0.3 for an early metal's d and 0.7 for a metal's p."}, "notes": ["Our DFT code projects the states on free atoms' orbitals, made orthogonal by Löwdin's method, and our own script averages over energy, so counts and shares are approximate.", "A shell's centre is the mean energy of the middle 80% of its filled states, over all its element's atoms, and its marks are the means around their 10% and 90% points. Its count includes its share of the bonds, so a formally empty shell has one too.", "Energies are from the Fermi level, and states are counted down to −12 eV, or −17 for In 5s and In 5p. A shell may have gaps between its marks, so its centre is a mean and needn't be a level. Weight in a distant band can pull a mark far out, and the centre too.", "Densities of states are of both spins, and are converged to about 5%, except beside narrow peaks and in dips. Those at the Fermi level are averaged over about 0.1 eV, so beside a steep edge they take in its tail.", "The rest of the states lies in shells that aren't named, such as most elements' outer s, or in no orbital, as between the atoms. Most metals' empty p shells aren't projected on, so their neighbours' counts and shares take in part of that weight.", "These states are calculated without spin–orbit coupling, which would split Au 5d, In 5p and Pt 5d."], "values": {"filled_shells": {"Pt 5d": {"electrons_per_atom": 9.0, "centre_eV": -3.6, "lower_mark_eV": -5.0, "upper_mark_eV": -2.2}, "Au 5d": {"electrons_per_atom": 9.5, "centre_eV": -5.37, "lower_mark_eV": -6.4, "upper_mark_eV": -4.3}, "In 5s": {"electrons_per_atom": 1.2, "centre_eV": -5.77, "lower_mark_eV": -8.9, "upper_mark_eV": -1.4}, "In 5p": {"electrons_per_atom": 2.0, "centre_eV": -3.6, "lower_mark_eV": -7.7, "upper_mark_eV": -0.6}}, "states_at_the_fermi_level_per_eV_per_atom": 0.31, "mean_states_per_eV_per_atom_in_ranges_from_the_fermi_level": {"−1.5 to 0 eV": 0.38, "−0.3 to 0 eV": 0.34, "0 to 0.3 eV": 0.31, "0 to 1.5 eV": 0.3}, "shares_at_the_fermi_level_percent": {"In 5p": 65, "In 5s": 16, "Pt 5d": 6, "Au 5d": 4, "the rest": 9}, "states_at_the_fermi_level_per_eV_per_atom_of_its_element": {"Pt 5d": 0.18, "Au 5d": 0.059, "In 5s": 0.072, "In 5p": 0.3}}, "structure": {"cell": {"a": 4.596, "b": 6.503, "c": 13.797}, "sites": [["Pt", "2a", 0, 0, 0], ["Au", "4i", 0, 0, 0.3336], ["In", "4h", 0, 0.2579, 0.5], ["In", "8l", 0, 0.246, 0.1636]], "relaxed_in": "r²SCAN", "starting_structure": "a guess, made by putting other elements into another crystal's structure, and relaxing or resizing it with learned potentials"}, "ground_state": {"method": "r²SCAN", "program": "our DFT code", "energy_above_hull_meV_per_atom": 0, "magnetic_order": "none"}, "notes_on_the_results": {"notes": ["Within 1.5 eV of the Fermi level the density of states, per eV and atom and averaged over about 0.1 eV, is highest (0.45) at −1.25 eV. Within 1.5 eV of the Fermi level it is lowest (0.27) at +1.10 eV."]}, "run_times": {"this_property": ["Our DFT code, r²SCAN single point with density of states (9 atoms, 8×8×8 k-mesh, 15×15×15 k-mesh for the density of states): 46 s on 16 vCPUs (AMD EPYC)."]}}